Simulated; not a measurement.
{"material": "R-3m GaGeTe(0001) on R-3m LaSb₅O₁₂(10-11)", "family": "junctions of semiconductors and insulators", "design": {"substrate": "LaSb5O12", "film": "GaGeTe", "fit": 1}, "method": "One abrupt interface between two stoichiometric slabs in vacuum, at 0 K, with the film strained to the substrate. Indices are on the axes of each space group's standard setting. Each crystal was relaxed beforehand in r²SCAN+rVV10 in VASP. The learned potential PET-MAD ranked its faces and endings, and with D3 chose the arrangement, and but for magnetic metals and some other magnets set the film's thinning and inner displacements and each slab's far face, which DFT holds as they are. r²SCAN+rVV10 in our DFT code (PAW, 480 eV, dipole correction) relaxed up to 6 Å on each side of the interface, and the same atoms of each slab alone, for up to three pairs of endings. The values are those of the pair with the highest work of separation less the cost of its two cuts, which is the potential's less what the bare slabs gain in DFT. Band edges are those of the unstrained bulk crystals in HSE06, plus any spin–orbit shift from r²SCAN in VASP, lined up by the atoms' potentials in each slab's middle, and followed to the interface along any field there.", "check_against_measurements": {"summary": "The valence offsets were compared with published measurements on 103 pairs, whatever face was measured, and the conduction offsets on 40, many of them derived from measured gaps. They were 0.91 and 0.93 eV off (root mean square). Half of the valence offsets were within 0.38 eV, but 19 missed by over 1 eV, and the worst by 3.9 eV. Sorted afterwards, those with a face that is said to be made neutral by a partly filled plane, or with a warning of a field, did no better than predicting no change, and those with a gap of over 6 eV were about 1.2 eV off. The work and the dipole are unchecked. About a fifth of the library was added after this comparison: most of its magnets, ordered alloys and semimetals, every crystal of over 24 atoms, and those with Pr, Nd or a noble gas.", "properties": {"valence offset": {"bar": "missed, with a mean error in a change of 0.92 eV, against a bar of 0.35 and 1.76 for predicting no change", "least_change_taken_as_resolved": "0.95 eV"}, "conduction offset": {"bar": "missed, with a mean error in a change of 0.70 eV, against a bar of 0.35 and 1.42 for predicting no change", "least_change_taken_as_resolved": "0.95 eV"}}}, "known_limit": "Our DFT code often warns that a k-mesh, which is shifted off Γ, lacks the crystal's symmetry. For 107 bulk crystals with that warning, the HSE06 gaps were within 0.1 eV of VASP's. Its effect on the slabs is untested.", "warnings": ["Spin–orbit coupling may close or invert GaGeTe's gap, which these edges don't allow for, so they may be out by a few tenths of an eV.", "Nothing tests how far the two crystals would react in time, or whether this interface could be grown. Other faces, endings or oxygen contents can give very different values."], "caution": "Some of these results are doubtful; see the notes after them.", "substrate": {"formula": "LaSb5O12", "space_group": "R-3m", "lattice_lengths_A": [7.285, 7.285, 16.403], "face": "(10-11)", "cells_in_the_ending": 2, "outer_planes_before_relaxing": "SbO₂, Sb₂ at 1.2 Å, O₄ at 1.7 Å, O₆ at 2.4 Å", "on_the_relaxed_bare_face": "each element's outermost atom lies at a depth of 0.0 Å for O, 0.4 Å for Sb and 3.4 Å for La", "hse06_gap_eV": 4.7, "r2scan_rvv10_gap_without_spin_orbit_coupling_eV": 3.91, "spin_orbit_coupling_included": true, "bare_ionisation_energy_eV": 8.24, "bare_electron_affinity_eV": 3.54}, "film": {"formula": "GaGeTe", "space_group": "R-3m", "lattice_lengths_A": [4.054, 4.054, 35.182], "face": "(0001)", "cells_in_the_ending": 1, "outer_planes_before_relaxing": "Te, Ga at 1.3 Å", "on_the_relaxed_bare_face": "each element's outermost atom lies at a depth of 0.0 Å for Te, 1.3 Å for Ga and 3.7 Å for Ge", "note": "The lattice lengths are the unstrained crystal's, and the bare levels the strained film's.", "hse06_gap_eV": 0.8, "r2scan_rvv10_gap_without_spin_orbit_coupling_eV": 0.51, "spin_orbit_coupling_included": true, "bare_ionisation_energy_eV": 4.63, "bare_electron_affinity_eV": 3.82}, "fit": "6 cells of GaGeTe(0001) on 2 of LaSb₅O₁₂(10-11), with [10-10] along [01-1-1], in 85.4 Å² and 216 atoms; the film is strained by +3.8% and −3.7% in the plane and +0.0% along its normal", "values": {"valence_offset_eV": 2.77, "conduction_offset_eV": -1.13, "work_of_separation_J_per_m2": 0.22, "shortest_distance_across_A": 3.05, "interface_dipole_eV": -0.85, "alignment": "straddling (type I), with the lower conduction edge in GaGeTe and the higher valence edge in GaGeTe"}, "standard_errors": {}, "definitions": {"valence_offset_eV": "The film's valence edge less the substrate's.", "conduction_offset_eV": "The film's conduction edge less the substrate's.", "work_of_separation_J_per_m2": "The energy to part the interface into two relaxed slabs, with the film still strained.", "shortest_distance_across_A": "The shortest distance between an atom of the substrate and one of the film.", "interface_dipole_eV": "How far joining raises the film's levels against the substrate's, from where a common vacuum level puts them."}, "search": ["the learned potential PET-MAD, with D3's dispersion, relaxed 32 placings, and has a work of separation of 0.24 J/m² for this one", "LaSb₅O₁₂(10-11) is made neutral by a partly filled outer plane, and ends, before relaxing and in 2 cells of its face, in SbO₂, Sb₂ at 1.2 Å, O₄ at 1.7 Å, O₆ at 2.4 Å", "GaGeTe ends, before relaxing and in one cell of its face, in Te, Ga at 1.3 Å"], "other_endings": [], "bonding": "shortest distance across 3.05 Å (Te–O, the film's atom first); contacts within 1.17 times their covalent radii and 0.7 Å of both atoms' shortest: none", "structure": {"cell_A": [[3.052, 6.187, 0.0], [-10.745, 6.187, 0.0], [0.0, 0.0, 60.48]], "symbols": "O O Sb Sb Sb O O O O O O O O O O La Sb Sb La Sb Sb O O O O O O O O O O Sb Sb O O Sb Sb O O Sb Sb O O O O O O O O O O La Sb Sb La Sb Sb O O O O O O O O O O Sb Sb O O Sb Sb O O Sb Sb O O O O O O O O O O La Sb Sb La Sb Sb O O O O O O O O O O Sb Sb O O Sb Sb O O Sb Sb O O O O O O O O O O La Sb Sb La Sb Sb O O O O O O O O O O Sb Sb Sb O O Te Ga Ge Ge Ga Te Te Ga Ge Ge Ga Te Te Ga Ge Ge Ga Te Te Ga Ge Ge Ga Te Te Ga Ge Ge Ga Te Te Ga Ge Ge Ga Te Te Ga Ge Ge Ga Te Te Ga Ge Ge Ga Te Te Ga Ge Ge Ga Te Te Ga Ge Ge Ga Te Te Ga Ge Ge Ga Te Te Ga Ge Ge Ga Te", "substrate_atoms": 144, "positions_from_the_learned_potential_A": [[-6.25, 8.6, 6.91], [-1.38, 7.83, 7.11], [-3.05, 6.87, 7.32], [-6.69, 8.94, 8.64], [-3.04, 2.37, 8.32], [-3.91, 7.93, 8.76], [-6.22, 10.93, 8.9], [-0.2, 1.46, 8.91], [-2.52, 5.58, 8.75], [-6.79, 7.07, 9.43], [-8.44, 9.48, 9.28], [0.08, 6.93, 9.42], [-4.41, 3.24, 9.47], [-6.66, 4.44, 9.64], [-0.03, 4.34, 9.55], [-4.62, 5.77, 10.46], [-3.05, 8.86, 10.31], [-8.07, 5.66, 10.28], [2.27, 5.8, 10.31], [0.63, 2.59, 10.2], [-1.2, 5.7, 10.3], [-9.28, 7.06, 10.88], [-2.44, 7.11, 10.99], [-6.28, 10.75, 11.43], [-4.79, 8.33, 11.14], [-2.47, 4.49, 11.21], [-0.92, 2.01, 11.35], [1.43, 3.59, 11.77], [-6.83, 5.94, 11.84], [-5.37, 3.6, 11.88], [0.02, 5.94, 11.84], [-6.15, 9.08, 12.42], [-2.31, 2.88, 12.4], [2.39, 5.78, 12.99], [-4.5, 5.78, 12.99], [-6.17, 4.74, 13.27], [0.73, 4.74, 13.27], [-4.78, 9.9, 13.55], [-0.93, 3.71, 13.55], [-10.04, 6.63, 14.15], [-3.14, 6.63, 14.15], [-6.93, 5.89, 14.69], [1.42, 3.56, 14.69], [-0.03, 5.89, 14.69], [-5.48, 3.56, 14.69], [-6.83, 11.22, 15.31], [-0.66, 1.29, 15.31], [-2.98, 5.03, 15.31], [-4.5, 7.47, 15.31], [-6.86, 8.6, 15.52], [-3.01, 2.42, 15.52], [-4.64, 9.98, 16.21], [-6.17, 6.89, 16.21], [-8.09, 9.98, 16.21], [-0.8, 3.79, 16.21], [0.73, 6.89, 16.21], [-4.24, 3.79, 16.21], [1.42, 5.17, 16.9], [-5.48, 5.17, 16.9], [-9.35, 8.75, 17.11], [-7.83, 6.3, 17.11], [-2.45, 8.75, 17.11], [-0.93, 6.3, 17.11], [-1.56, 1.7, 17.74], [-6.86, 10.22, 17.74], [-5.41, 7.89, 17.74], [-3.01, 4.03, 17.74], [-9.19, 7.15, 18.27], [-2.3, 7.15, 18.27], [-0.66, 3.88, 18.88], [-4.5, 10.07, 18.88], [-6.17, 9.03, 19.16], [-2.32, 2.85, 19.16], [-7.83, 8.0, 19.44], [-0.93, 8.0, 19.44], [0.71, 4.73, 20.04], [-6.19, 4.73, 20.04], [-6.93, 10.18, 20.58], [-1.63, 1.66, 20.58], [-3.08, 3.99, 20.58], [-5.48, 7.85, 20.58], [0.86, 3.13, 21.2], [-0.66, 5.57, 21.2], [-2.98, 9.32, 21.2], [-7.56, 5.57, 21.2], [-9.91, 6.71, 21.41], [-3.01, 6.71, 21.41], [-7.69, 8.08, 22.1], [-6.17, 11.18, 22.1], [-0.4, 1.9, 22.1], [-0.8, 8.08, 22.1], [-2.32, 4.99, 22.1], [-4.24, 8.08, 22.1], [-1.63, 3.27, 22.79], [-5.48, 9.46, 22.79], [1.39, 6.85, 23.0], [-7.83, 10.59, 23.0], [-5.5, 6.85, 23.0], [-3.98, 4.41, 23.0], [-1.56, 5.99, 23.62], [0.84, 2.13, 23.62], [-8.46, 5.99, 23.62], [-3.01, 8.32, 23.62], [1.55, 5.25, 24.16], [-5.35, 5.25, 24.16], [-0.66, 8.17, 24.76], [-7.56, 8.17, 24.76], [-9.22, 7.14, 25.04], [-2.32, 7.14, 25.04], [2.92, 6.11, 25.33], [-3.97, 6.06, 25.33], [-2.33, 2.8, 25.89], [-6.18, 9.0, 25.9], [0.83, 2.1, 26.55], [-1.65, 5.95, 26.49], [-3.11, 8.27, 26.43], [-8.52, 5.93, 26.47], [0.85, 7.34, 26.94], [-3.69, 3.55, 27.17], [-6.02, 7.37, 27.06], [-7.56, 9.87, 26.99], [0.79, 4.83, 27.45], [-6.05, 4.76, 27.33], [-7.7, 12.27, 28.0], [-9.12, 9.29, 28.12], [-0.41, 6.23, 28.05], [-3.88, 6.11, 27.84], [-2.37, 9.21, 28.01], [-7.29, 6.18, 28.0], [-1.83, 7.44, 28.69], [-8.44, 7.55, 28.76], [-1.69, 4.82, 28.93], [-0.04, 2.39, 29.06], [-8.56, 4.95, 28.9], [-4.09, 8.63, 28.8], [-4.54, 3.95, 29.55], [0.75, 7.16, 29.48], [-8.31, 10.43, 29.42], [-5.97, 6.33, 29.51], [-1.78, 2.95, 29.69], [-5.45, 9.48, 29.97], [-5.45, 5.05, 30.95], [-2.0, 3.26, 31.48], [-4.0, 10.17, 31.14], [1.28, 5.8, 53.57], [0.03, 7.82, 52.32], [0.05, 7.78, 49.89], [-0.68, 1.55, 49.09], [-0.68, 1.56, 46.66], [-1.93, 3.58, 45.4], [-0.73, 1.63, 41.83], [-9.15, 7.78, 40.57], [-1.98, 3.65, 38.14], [0.08, 7.73, 37.33], [0.13, 7.6, 34.89], [-0.63, 1.44, 33.6], [-2.3, 7.86, 53.57], [-3.55, 9.88, 52.32], [-3.53, 9.84, 49.89], [-4.26, 3.62, 49.09], [-4.26, 3.62, 46.66], [-5.51, 5.64, 45.4], [-4.31, 3.7, 41.83], [-1.98, 3.65, 40.57], [-5.56, 5.71, 38.14], [-3.51, 9.8, 37.36], [-3.46, 9.78, 34.94], [-4.18, 3.47, 33.74], [-2.03, 3.74, 53.57], [-3.29, 5.76, 52.32], [-3.26, 5.72, 49.89], [-0.94, 5.68, 49.09], [-0.94, 5.68, 46.66], [-2.2, 7.7, 45.4], [-0.99, 5.76, 41.83], [1.33, 5.72, 40.57], [-2.25, 7.78, 38.14], [-3.24, 5.68, 37.32], [-3.18, 5.63, 34.88], [-0.89, 5.57, 33.57], [-5.88, 9.93, 53.57], [-7.13, 11.95, 52.32], [-7.11, 11.9, 49.89], [-7.84, 5.68, 49.09], [-7.84, 5.68, 46.66], [-9.1, 7.7, 45.4], [-7.89, 5.76, 41.83], [-5.56, 5.72, 40.57], [-9.14, 7.78, 38.14], [-7.09, 11.86, 37.35], [-7.12, 11.86, 34.92], [-7.8, 5.64, 33.78], [-5.61, 5.8, 53.57], [-6.87, 7.82, 52.32], [-6.85, 7.78, 49.89], [-4.52, 7.74, 49.09], [-4.52, 7.74, 46.66], [-5.78, 9.76, 45.4], [-4.57, 7.82, 41.83], [-2.25, 7.78, 40.57], [-5.83, 9.84, 38.14], [-6.82, 7.74, 37.36], [-6.8, 7.75, 34.94], [-4.47, 7.68, 33.71], [-9.2, 7.86, 53.57], [0.29, 3.7, 52.32], [0.32, 3.65, 49.89], [-8.11, 9.8, 49.09], [-8.1, 9.81, 46.66], [1.38, 5.64, 45.4], [-8.16, 9.88, 41.83], [-5.83, 9.84, 40.57], [1.34, 5.71, 38.14], [0.34, 3.61, 37.3], [0.35, 3.56, 34.84], [-8.03, 9.73, 33.64]], "relaxed_positions_A": [[-6.25, 8.6, 6.91], [-1.38, 7.83, 7.11], [-3.05, 6.87, 7.32], [-6.69, 8.94, 8.64], [-3.04, 2.37, 8.32], [-3.91, 7.93, 8.76], [-6.22, 10.93, 8.9], [-0.2, 1.46, 8.91], [-2.52, 5.58, 8.75], [-6.79, 7.07, 9.43], [-8.44, 9.48, 9.28], [0.08, 6.93, 9.42], [-4.41, 3.24, 9.47], [-6.66, 4.44, 9.64], [-0.03, 4.34, 9.55], [-4.62, 5.77, 10.46], [-3.05, 8.86, 10.31], [-8.07, 5.66, 10.28], [2.27, 5.8, 10.31], [0.63, 2.59, 10.2], [-1.2, 5.7, 10.3], [-9.28, 7.06, 10.88], [-2.44, 7.11, 10.99], [-6.28, 10.75, 11.43], [-4.79, 8.33, 11.14], [-2.47, 4.49, 11.21], [-0.92, 2.01, 11.35], [1.43, 3.59, 11.77], [-6.83, 5.94, 11.84], [-5.37, 3.6, 11.88], [0.02, 5.94, 11.84], [-6.15, 9.08, 12.42], [-2.31, 2.88, 12.4], [2.39, 5.78, 12.99], [-4.5, 5.78, 12.99], [-6.17, 4.74, 13.27], [0.73, 4.74, 13.27], [-4.78, 9.9, 13.55], [-0.93, 3.71, 13.55], [-10.04, 6.63, 14.15], [-3.14, 6.63, 14.15], [-6.93, 5.89, 14.69], [1.42, 3.56, 14.69], [-0.03, 5.89, 14.69], [-5.48, 3.56, 14.69], [-6.83, 11.22, 15.31], [-0.66, 1.29, 15.31], [-2.98, 5.03, 15.31], [-4.5, 7.47, 15.31], [-6.86, 8.6, 15.52], [-3.01, 2.42, 15.52], [-4.64, 9.98, 16.21], [-6.17, 6.89, 16.21], [-8.09, 9.98, 16.21], [-0.8, 3.79, 16.21], [0.73, 6.89, 16.21], [-4.24, 3.79, 16.21], [1.42, 5.17, 16.9], [-5.48, 5.17, 16.9], [-9.35, 8.75, 17.11], [-7.83, 6.3, 17.11], [-2.45, 8.75, 17.11], [-0.93, 6.3, 17.11], [-1.56, 1.7, 17.74], [-6.86, 10.22, 17.74], [-5.41, 7.89, 17.74], [-3.01, 4.03, 17.74], [-9.19, 7.15, 18.27], [-2.3, 7.15, 18.27], [-0.66, 3.88, 18.88], [-4.5, 10.07, 18.88], [-6.17, 9.03, 19.16], [-2.32, 2.85, 19.16], [-7.83, 8.0, 19.44], [-0.93, 8.0, 19.44], [0.71, 4.73, 20.04], [-6.19, 4.73, 20.04], [-6.93, 10.18, 20.58], [-1.63, 1.66, 20.58], [-3.08, 3.99, 20.58], [-5.48, 7.85, 20.58], [0.86, 3.13, 21.2], [-0.66, 5.57, 21.2], [-2.98, 9.32, 21.2], [-7.56, 5.57, 21.2], [-9.91, 6.71, 21.41], [-3.01, 6.71, 21.41], [-7.69, 8.08, 22.1], [-6.17, 11.18, 22.1], [-0.4, 1.9, 22.1], [-0.8, 8.08, 22.1], [-2.32, 4.99, 22.1], [-4.24, 8.08, 22.1], [-1.63, 3.27, 22.79], [-5.48, 9.46, 22.79], [1.39, 6.85, 23.0], [-7.83, 10.59, 23.0], [-5.5, 6.85, 23.0], [-3.98, 4.41, 23.0], [-1.56, 5.99, 23.62], [0.84, 2.13, 23.62], [-8.46, 5.99, 23.62], [-3.01, 8.32, 23.62], [1.55, 5.25, 24.16], [-5.35, 5.25, 24.16], [-0.66, 8.17, 24.76], [-7.56, 8.17, 24.76], [-9.22, 7.14, 25.04], [-2.32, 7.14, 25.04], [2.92, 6.11, 25.32], [-3.97, 6.06, 25.32], [-2.33, 2.8, 25.89], [-6.18, 9.0, 25.9], [0.84, 2.11, 26.52], [-1.64, 5.96, 26.49], [-3.09, 8.28, 26.43], [-8.5, 5.93, 26.46], [0.85, 7.34, 26.92], [-3.68, 3.56, 27.16], [-6.02, 7.37, 27.05], [-7.55, 9.86, 26.98], [0.8, 4.82, 27.42], [-6.05, 4.76, 27.33], [-7.7, 12.28, 28.02], [-9.12, 9.29, 28.09], [-0.4, 6.22, 28.04], [-3.86, 6.11, 27.86], [-2.37, 9.21, 28.0], [-7.29, 6.18, 27.99], [-1.8, 7.45, 28.68], [-8.44, 7.55, 28.73], [-1.66, 4.83, 28.93], [-0.03, 2.4, 29.03], [-8.55, 4.95, 28.89], [-4.07, 8.62, 28.81], [-4.56, 3.97, 29.54], [0.8, 7.12, 29.44], [-8.32, 10.43, 29.4], [-5.99, 6.33, 29.51], [-1.77, 2.93, 29.67], [-5.44, 9.49, 29.96], [-5.46, 5.06, 30.96], [-1.95, 3.21, 31.46], [-4.0, 10.17, 31.12], [1.28, 5.82, 53.56], [0.02, 7.84, 52.31], [0.05, 7.8, 49.89], [-0.68, 1.57, 49.08], [-0.68, 1.58, 46.65], [-1.94, 3.6, 45.39], [-0.73, 1.65, 41.82], [-9.15, 7.8, 40.56], [-1.99, 3.67, 38.14], [0.07, 7.74, 37.34], [0.12, 7.62, 34.91], [-0.64, 1.47, 33.6], [-2.3, 7.88, 53.56], [-3.56, 9.9, 52.31], [-3.54, 9.86, 49.89], [-4.26, 3.64, 49.08], [-4.26, 3.64, 46.65], [-5.52, 5.66, 45.39], [-4.31, 3.71, 41.82], [-1.99, 3.67, 40.56], [-5.57, 5.73, 38.14], [-3.52, 9.81, 37.36], [-3.48, 9.8, 34.95], [-4.21, 3.48, 33.74], [-2.04, 3.76, 53.56], [-3.29, 5.78, 52.31], [-3.27, 5.73, 49.89], [-0.95, 5.7, 49.08], [-0.95, 5.7, 46.65], [-2.2, 7.72, 45.39], [-1.0, 5.78, 41.82], [1.33, 5.73, 40.56], [-2.25, 7.79, 38.14], [-3.24, 5.69, 37.33], [-3.2, 5.64, 34.9], [-0.91, 5.58, 33.58], [-5.88, 9.95, 53.56], [-7.14, 11.96, 52.31], [-7.12, 11.92, 49.89], [-7.85, 5.7, 49.08], [-7.84, 5.7, 46.65], [-9.1, 7.72, 45.39], [-7.9, 5.78, 41.82], [-5.57, 5.73, 40.56], [-9.15, 7.79, 38.14], [-7.1, 11.87, 37.36], [-7.13, 11.87, 34.93], [-7.82, 5.65, 33.76], [-5.62, 5.82, 53.56], [-6.87, 7.84, 52.31], [-6.85, 7.8, 49.89], [-4.53, 7.76, 49.08], [-4.53, 7.76, 46.65], [-5.78, 9.78, 45.39], [-4.58, 7.84, 41.82], [-2.25, 7.8, 40.56], [-5.83, 9.86, 38.14], [-6.83, 7.76, 37.37], [-6.82, 7.77, 34.95], [-4.49, 7.69, 33.7], [-9.2, 7.88, 53.56], [0.29, 3.72, 52.31], [0.31, 3.67, 49.89], [-8.11, 9.82, 49.08], [-8.11, 9.83, 46.65], [1.38, 5.66, 45.39], [-8.16, 9.9, 41.82], [-5.83, 9.86, 40.56], [1.33, 5.73, 38.14], [0.33, 3.63, 37.32], [0.34, 3.58, 34.87], [-8.06, 9.75, 33.64]], "largest_force_eV_per_A": 0.055}, "notes_on_the_results": {"warnings": ["Alone, the slab of LaSb₅O₁₂ has states deep in its gap, as a face that isn't fully reconstructed does. Its bare levels, the dipole and the work may therefore be far from a real surface's, and so may the line-up where the crystals hardly bond.", "The joined cell has next to no gap in r²SCAN, so the offsets depend on how the states there are filled.", "The joined cell has rearranged, moving an atom of O in LaSb₅O₁₂ by 2.1 Å, and another search could end elsewhere.", "Alone, the slab of LaSb₅O₁₂ has rearranged, moving an atom of O by 2.3 Å, much as in the joined cell. Its bare levels are that slab's, and the work is measured against it."]}, "run_times": ["structure search with the learned potential PET-MAD and D3 (216 atoms): 668 s on 16 vCPUs (AMD EPYC).", "r²SCAN+rVV10 potentials and edges of a bulk crystal in our DFT code, 2 runs (6 to 18 atoms): 5 to 7 s each on 16 vCPUs (AMD EPYC).", "HSE06 band edges of a bulk crystal in our DFT code, 2 runs (6 to 18 atoms): 15 to 17 s each on 16 vCPUs (AMD EPYC).", "r²SCAN+rVV10 relaxation of a slab in our DFT code, 3 runs (72 to 216 atoms): 86 to 1,313 s each on 16 vCPUs (Intel Xeon).", "r²SCAN+rVV10 single point of a slab in our DFT code, 3 runs (72 to 216 atoms): 62 to 499 s each on 16 vCPUs (Intel Xeon)."]}